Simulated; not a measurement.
{"film": "amorphous InGaZnO₄ (cooled at 3 K/ps)", "defect": "one added F", "series": "Added F atoms in amorphous InGaZnO₄ (cooled at 3 K/ps), from site to site", "method": "Plane-wave PAW DFT in our DFT code, at the one k-point (¼, ¼, ¼) and at the film's own fixed lattice. r²SCAN found the structures, with the middle of a smooth cutoff at 330 eV in the searches and then at 540 eV. HSE06, DD-PBE0 and HISS are single points at those structures, at 510 eV. DD-PBE0 has 1/ε∞ = 0.275 of exact exchange, by the film's calculated ε∞, and HISS is a double range-separated hybrid. An even number of electrons was relaxed without spin, and then tested for a lower magnetic state in r²SCAN, but not in the hybrids. \"HSE06, relaxed\" is no single point, but has each structure converged again in HSE06. At each charge DFT relaxed starting structures about the site. Where a first round of those gave a form of the wanted sort, with an even number of electrons, a learned potential proposed more. The lowest form of that sort was taken, which needn't be the lowest in the cell. Where hops were searched, it then settled, step by step, into any lower minimum that it reaches with its charge kept, either over less than 0.2 eV or, if that minimum is no hop away, by a way no higher than its lowest hop. The film wasn't annealed about it. Only the ion F⁻ was searched, between the film's atoms or in the place of an O that it pushes out. The first starts lay within about 3.5 Å of the chosen O, and were followed wherever they relaxed to. A hop moves the defect by over 1.5 Å, or changes which anions are bonded to each other. It keeps its charge all the way, and in r²SCAN has a barrier back of at least 0.15 eV. Ways on which the charge leaves for a band weren't aimed at, and don't count. A move of under 2.5 Å counts only if the ion both loses a metal and gains one. Changing places with an O was hardly searched. A hop may only cross the void that it's in, and leaving that can take several times as much, so the lowest doesn't show how mobile it is. A hop's barrier is r²SCAN's highest saddle over the start, with no zero-point energy or correction for images. Where it has several, those within 0.1 eV of that one were tested too, and some lower ones, as where its prefactor is large. Its rate adds the waiting time over any of them that lengthens the wait by a quarter or more in some method. An untested one may still be the slowest. A rate is along that one way, and counts no time in any minimum but the start. A hop's end may fall further. A single hop may be undone, so these aren't the activation energies of diffusion. Climbing-image nudged elastic bands (NEBs) ran towards the likeliest neighbouring minima. A saddle was sought at each hump, and any that converged was relaxed down both sides, until saddles, or NEBs with no hump, joined the two ends, or a few rounds had run. The lowest hops found are given, with each sort of end in turn. Rates are from harmonic transition-state theory with quantum modes and no thermal expansion, times Skodje and Truhlar's tunnelling factor for a parabolic barrier. A prefactor is one saddle's rate divided by exp(−barrier/kT), so it includes the zero-point energy, which the barrier leaves out. Every method's rate has r²SCAN's prefactor, in which any other mode within 15 cm⁻¹ of zero counts as 15. The modes are the whole cell's, at the lower cutoff. Structures and charges are r²SCAN's. A way that was still unjoined after a few rounds of NEBs was dropped, unless those put it under every joined hop, in which case more were run. In, Ga and Zn count as bonded to O, F or N within 2.65, 2.35 and 2.5 Å, and to Cl within 0.35 more. Two anions are bonded within 2.1 Å, or 2.3 with Cl. A metal's count of O leaves out an added O₂. Its bond to O is broken or made if it passes that length by 0.15 Å on both sides.", "film's_making": "The film is modelled by 8 cubic, periodic and stoichiometric cells of 168 atoms, with no surface and no hydrogen of their own. A learned potential cooled each from a melt, at 3 K/ps from 1,900 to 700 K, at no pressure. r²SCAN relaxed the cells to zero pressure, though a cube keeps a shear stress of about 1 GPa, and aged them: it put a vacancy (neutral, and +2) or a proton at each O, or a hydride beside each metal atom, relaxed, undid that and relaxed again, and kept any form that was over 0.04 eV lower with no O–O or metal–metal bond. A wider search can still find lower ones. A sputtered or ALD film isn't made so, and its structure may differ.", "known_errors": "At 14 sites of seven such defects in two compositions, r²SCAN's search was repeated with about twice the starts and paths. Two, of F and Cl in an O's place, found lower starts and hadn't ended. Of the others' 14 lowest barriers, eight stayed within 0.05 eV, and six fell, by 3 to 23%, so a lower hop is often missed. Converged again in cells four times as large, in r²SCAN at the lower cutoff, 13 barriers moved by 0.06 eV (root mean square; 4% of their mean), and one of them by about 20%. Another, which moves 26 atoms, didn't converge there. At the same structures, 94 r²SCAN barriers, none of them O₂'s, differed in VASP by 0.05 eV (root mean square; 4% of their mean), and the oxide ion's by 9%. Against the RPA at the same structures, 131 barriers of F, Cl, N₂ and the oxide ion differed by 8% in r²SCAN, 4% in HSE06, 5% in DD-PBE0 and 14% in HISS (root mean squares, over their mean of 1.3 eV). These defects' prefactors weren't tested, and nor was the harmonic approximation.", "lab_check": "We know of no measured barrier or rate that is surely this defect's, so these values are unchecked.", "cell": {"atoms": "In24 Ga24 Zn24 O96", "side_Å": 12.9, "film's_density_g/cm³": 5.88}, "site": "cell 7, site 114, an O that was chosen at random, apart from its cell's others", "charges": [{"charge": "−1", "start": {"it_is": "a fluoride ion", "its_anions": [{"atom": "F", "its_metals_(and_how_many_O_each_has)": "Ga at 2.00 Å (4 O), Zn at 2.13 Å (3 O), In at 2.30 Å (5 O)", "Bader_charge_e": -0.8}]}, "search": "63 relaxations at neighbouring places, 27 NEBs and 25 saddles, some of which may be the same", "hops": [{"hop": "F moves to another place", "its_move_Å": 3.29, "its_metals": {"kept": "Zn", "lost": "InGa", "gained": "Zn"}, "saddles_on_the_way": 2, "film's_change": {"furthest_move": "F by 3.29 Å", "move_over_0.5_Å": "1 F, 4 Zn, 2 O and 1 In", "bonds_broken": "1 In–O, 1 Ga–O and 3 Zn–O", "bonds_made": "2 In–O and 3 Zn–O"}, "saddle": {"its_unstable_mode_moves_most": "F", "its_anions": [{"atom": "F", "its_metals_(and_how_many_O_each_has)": "Zn at 1.99 Å (4 O), Ga at 2.27 Å (4 O)", "Bader_charge_e": -0.81}], "atoms_within_3.5_Å_of_the_moving_F_xyz": "F 0.00 0.00 0.00; Zn -0.81 1.03 -1.50; Ga -0.81 1.47 1.53; O -1.03 2.41 -0.06; O 0.55 0.70 2.49; O 0.07 -2.39 -1.15; In 1.67 -1.25 -1.77; O 0.43 0.26 -2.85; Zn 1.31 -1.09 2.39; Zn -1.85 -2.42 -0.95; O -2.75 0.59 -1.67; O -2.56 0.88 1.85", "imaginary_wavenumber_cm⁻¹": 110}, "end": {"it_is": "a fluoride ion", "its_anions": [{"atom": "F", "its_metals_(and_how_many_O_each_has)": "Zn at 2.01 Å (4 O), Zn at 2.03 Å (3 O)", "Bader_charge_e": -0.79}]}, "end_over_the_start_eV": {"r²SCAN": 0.54, "HSE06": 0.48, "DD-PBE0": 0.46, "HISS": 0.41, "HSE06, relaxed": 0.46}, "barrier_eV": {"r²SCAN": 0.93, "HSE06": 0.83, "DD-PBE0": 0.81, "HISS": 0.72, "HSE06, relaxed": 0.82}, "barrier's_range_across_methods": {"eV": 0.21, "percent_of_their_mean": 25}, "zero-point_change_eV": 0.03, "rates": {"100 °C": {"prefactor_THz": 6.7, "log10_of_the_rate_per_second": {"r²SCAN": 0.3, "HSE06": 1.6, "DD-PBE0": 1.9, "HISS": 3.1, "HSE06, relaxed": 1.8}, "range_in_decades": 2.8}, "250 °C": {"prefactor_THz": 8.4, "log10_of_the_rate_per_second": {"r²SCAN": 4.0, "HSE06": 4.9, "DD-PBE0": 5.1, "HISS": 6.0, "HSE06, relaxed": 5.0}, "range_in_decades": 2.0}, "400 °C": {"prefactor_THz": 9.3, "log10_of_the_rate_per_second": {"r²SCAN": 6.0, "HSE06": 6.8, "DD-PBE0": 6.9, "HISS": 7.6, "HSE06, relaxed": 6.8}, "range_in_decades": 1.6}}}, {"hop": "F moves to another place", "its_move_Å": 3.38, "its_metals": {"kept": "none", "lost": "InGaZn", "gained": "InZn"}, "saddles_on_the_way": 3, "film's_change": {"furthest_move": "F by 3.38 Å", "move_over_0.5_Å": "1 F, 4 Zn, 1 In and 4 O", "bonds_broken": "2 In–O, 1 Ga–O and 4 Zn–O", "bonds_made": "2 In–O and 5 Zn–O"}, "saddle": {"its_unstable_mode_moves_most": "F", "its_anions": [{"atom": "F", "its_metals_(and_how_many_O_each_has)": "Ga at 2.14 Å (4 O), Zn at 2.22 Å (4 O)", "Bader_charge_e": -0.82}], "atoms_within_3.5_Å_of_the_moving_F_xyz": "F 0.00 0.00 0.00; Ga 1.80 -0.89 -0.74; Zn -1.51 1.48 -0.69; O 1.40 0.37 -2.04; Ga 1.44 1.93 -1.01; O -2.68 -0.17 0.02; O 2.51 -0.59 0.94; Zn -0.33 -0.02 -2.93; O 1.47 2.44 0.81; O -0.09 2.73 -1.57; O -1.13 -1.60 2.49; Ga -2.55 -0.72 1.76; Zn -2.43 -1.61 -1.29; O -2.02 0.78 -2.44; O 1.73 -2.58 -1.31; Zn -0.06 -0.34 3.40", "imaginary_wavenumber_cm⁻¹": 85}, "end": {"it_is": "a fluoride ion", "its_anions": [{"atom": "F", "its_metals_(and_how_many_O_each_has)": "Zn at 2.06 Å (4 O), In at 2.26 Å (5 O)", "Bader_charge_e": -0.81}]}, "end_over_the_start_eV": {"r²SCAN": 0.84, "HSE06": 0.76, "DD-PBE0": 0.74, "HISS": 0.68, "HSE06, relaxed": 0.76}, "barrier_eV": {"r²SCAN": 1.25, "HSE06": 1.17, "DD-PBE0": 1.17, "HISS": 1.19, "HSE06, relaxed": 1.16}, "barrier's_range_across_methods": {"eV": 0.09, "percent_of_their_mean": 8}, "zero-point_change_eV": -0.01, "rates": {"100 °C": {"prefactor_THz": 61.0, "log10_of_the_rate_per_second": {"r²SCAN": -3.1, "HSE06": -2.0, "DD-PBE0": -2.0, "HISS": -2.3, "HSE06, relaxed": -1.9}, "range_in_decades": 1.2}, "250 °C": {"prefactor_THz": 64.0, "log10_of_the_rate_per_second": {"r²SCAN": 1.7, "HSE06": 2.5, "DD-PBE0": 2.5, "HISS": 2.4, "HSE06, relaxed": 2.6}, "range_in_decades": 0.9}, "400 °C": {"prefactor_THz": 66.0, "log10_of_the_rate_per_second": {"r²SCAN": 4.4, "HSE06": 5.0, "DD-PBE0": 5.0, "HISS": 4.9, "HSE06, relaxed": 5.1}, "range_in_decades": 0.7}}}], "barriers_of_the_other_hops_that_were_found,_in_r²SCAN_at_the_lower_cutoff_eV": [1.81, 2.01], "notes": ["While its hops were searched, it settled 0.37 eV under the first search's lowest form, in r²SCAN, and they start from there."]}], "note_on_the_runs": "A run of rough relaxations has up to four, with the time of all and the steps of the longest.", "run_times": ["rough r²SCAN relaxations of a search, in our DFT code, 18 runs (169 atoms): 137 to 1,070 s each on 4 vCPUs (AMD EPYC, AMD EPYC 9755, Intel Xeon).", "rough r²SCAN bands, with their saddles and descents, in our DFT code, 27 runs (169 atoms): 308 to 8,275 s each on 4 vCPUs (AMD EPYC, AMD EPYC 9755, Intel Xeon).", "r²SCAN saddle search and single point, in our DFT code, 2 runs (169 atoms): 276 to 339 s each on 8 vCPUs (AMD EPYC 9755, Intel Xeon).", "single points in HSE06, DD-PBE0, HISS, with the search for lower states, in our DFT code, 4 runs (169 atoms): 39 to 53 s each on one H100.", "HSE06 saddle search and single point, in our DFT code, 2 runs (169 atoms): 34 to 35 s each on one H100.", "r²SCAN relaxation and single point, in our DFT code, 2 runs (169 atoms): 219 to 292 s each on 8 vCPUs (AMD EPYC 9755).", "HSE06 relaxation and single point, in our DFT code, 2 runs (169 atoms): 24 s each on one H100.", "the whole cell's rough r²SCAN force constants, by finite differences, in our DFT code, 3 runs (169 atoms): 198 to 254 s each on one H100."]}